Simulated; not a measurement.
{"material": "P4/mmm TiAl(110) on I4/mmm Ba₂SnO₄(001)", "family": "metals on semiconductors and insulators", "design": {"substrate": "Ba2SnO4", "film": "TiAl", "fit": 1}, "method": "One abrupt interface between two stoichiometric slabs in vacuum, at 0 K, with the film strained to the substrate. Indices are on the axes of each space group's standard setting. Each crystal was relaxed beforehand in r²SCAN+rVV10 in VASP. The learned potential PET-MAD ranked its faces and endings, and with D3 chose the arrangement, and but for magnetic metals and some other magnets set the film's thinning and inner displacements and each slab's far face, which DFT holds as they are. r²SCAN+rVV10 in our DFT code (PAW, 480 eV, dipole correction) relaxed up to 6 Å on each side of the interface, and the same atoms of each slab alone, for up to three pairs of endings. The values are those of the pair with the highest work of separation less the cost of its two cuts, which is the potential's less what the bare slabs gain in DFT. Band edges are those of the unstrained bulk crystals in HSE06, plus any spin–orbit shift from r²SCAN in VASP, lined up by the atoms' potentials in each slab's middle, and followed to the interface along any field there.", "check_against_measurements": {"summary": "The barriers were compared with published measurements on 249 pairs, whatever face was measured and with a pair's two barriers related by its measured gap, and were 0.45 eV off for electrons and 0.53 for holes (root mean square), with the largest misses on wide gaps. Their differences between two substrates under one metal beat predicting none, though for electrons only narrowly without the gaps of over 5 eV, but those between two metals on one substrate didn't: they were 0.44 eV off against 0.38, though 70% of those measured at 0.2 eV or more had the right sign. The works were compared with those of 62 pairs, mostly from liquid drops on ceramics or glass and then raised by 28% (the median by which the solid metals' calculated surface energies exceed their liquids' measured surface tensions), and were 0.76 J/m² too high on average, most of all on nitrides, SiC and diamond, and their differences were worse than predicting none (1.04 against 0.54 J/m²). The dipole is unchecked. Where two metals' barriers were calculated to differ by 0.65 eV or more, the measured difference was typically a third of that, so a ranking of metals is the calculation's, and may not hold in real contacts. The 25 electron barriers that were calculated at 0.6 eV or less, with 1.5 eV or more for holes, were 0.5 eV too low on average. About a fifth of the library was added after this comparison: most of its magnets, ordered alloys and semimetals, every crystal of over 24 atoms, and those with Pr, Nd or a noble gas. Eleven electron barriers with those metals, seven of them Cr's, were then 0.77 eV off, or 0.43 without Cr on BN, which was 2.2 eV too low. Three more were stopped unfinished.", "properties": {"electron barrier": {"bar": "missed, with an error in a change of substrate of 0.63 eV, against a bar of 0.40 and 1.31 for predicting no change", "least_change_taken_as_resolved": "0.65 eV"}, "hole barrier": {"bar": "missed, with an error in a change of substrate of 0.80 eV, against a bar of 0.40 and 1.71 for predicting no change", "least_change_taken_as_resolved": "0.8 eV"}}, "failed": {"a barrier's change between two metals on one substrate": "an error of 0.44 eV, against a bar of 0.40 and 0.38 for predicting no change", "work of separation": "an error in a change of 1.04 J/m², against a bar of 0.45 and 0.54 for predicting no change"}}, "known_limit": "Against measurements of liquid metals on crystals with a gap, this method's works of separation did worse than predicting no change. They are those of ideal, clean faces, and can be many times the measured ones, above all on diamond, SiC and nitrides. Our DFT code often warns that a k-mesh, which is shifted off Γ, lacks the crystal's symmetry. For 107 bulk crystals with that warning, the HSE06 gaps were within 0.1 eV of VASP's. Its effect on the slabs is untested.", "warnings": ["Nothing tests how far the two crystals would react in time, or whether this interface could be grown. Other faces, endings or oxygen contents can give very different values."], "caution": "Some of these results are doubtful; see the notes after them.", "substrate": {"formula": "Ba2SnO4", "space_group": "I4/mmm", "lattice_lengths_A": [4.144, 4.144, 13.277], "face": "(001)", "cells_in_the_ending": 1, "outer_planes_before_relaxing": "BaO, SnO₂ at 2.1 Å", "on_the_relaxed_bare_face": "each element's outermost atom lies at a depth of 0.0 Å for O, 0.1 Å for Ba and 2.0 Å for Sn", "hse06_gap_eV": 4.42, "r2scan_rvv10_gap_without_spin_orbit_coupling_eV": 3.47, "spin_orbit_coupling_included": true, "bare_ionisation_energy_eV": 4.86, "bare_electron_affinity_eV": 0.44}, "film": {"formula": "TiAl", "space_group": "P4/mmm", "lattice_lengths_A": [2.806, 2.806, 4.061], "face": "(110)", "cells_in_the_ending": 1, "outer_planes_before_relaxing": "TiAl, TiAl at 2.0 Å", "on_the_relaxed_bare_face": "each element's outermost atom lies at a depth of 0.0 Å for Al and 0.0 Å for Ti", "note": "The lattice lengths are the unstrained crystal's, and the bare levels the strained film's.", "bare_work_function_eV": 4.02}, "fit": "1 cell of TiAl(110) on 1 of Ba₂SnO₄(001), with [001] along [010], in 17.2 Å² and 33 atoms; the film is strained by +4.4% and +2.0% in the plane and −3.0% along its normal", "values": {"electron_barrier_eV": 0.17, "hole_barrier_eV": 4.25, "work_of_separation_J_per_m2": 1.31, "shortest_distance_across_A": 1.85, "interface_dipole_eV": 3.41}, "standard_errors": {"electron_barrier_eV": 0.2, "hole_barrier_eV": 0.2, "interface_dipole_eV": 0.2}, "definitions": {"electron_barrier_eV": "The substrate's conduction edge less the Fermi level.", "hole_barrier_eV": "The Fermi level less the substrate's valence edge.", "work_of_separation_J_per_m2": "The energy to part the interface into two relaxed slabs, with the film still strained.", "shortest_distance_across_A": "The shortest distance between an atom of the substrate and one of the film.", "interface_dipole_eV": "How far joining raises the film's levels against the substrate's, from where a common vacuum level puts them.", "standard_errors": "Rough allowances for tied endings, a field in a slab, charge in r²SCAN's bands or a semimetal's gap on the k-mesh. They aren't statistical, and leave out the method's own error."}, "search": ["the learned potential PET-MAD, with D3's dispersion, relaxed 32 placings, and has a work of separation of 1.68 J/m² for this one", "Ba₂SnO₄ ends, before relaxing and in one cell of its face, in BaO, SnO₂ at 2.1 Å", "TiAl ends, before relaxing and in one cell of its face, in TiAl, TiAl at 2.0 Å", "TiAl's (110) is (100) on the fcc-like axes that are often used for it"], "other_endings": [], "bonding": "shortest distance across 1.85 Å (Ti–O, the film's atom first); contacts within 1.17 times their covalent radii and 0.7 Å of both atoms' shortest: Ti–O 5.8 per nm² at 1.85 Å, Al–Ba 5.8 per nm² at 3.12 Å", "structure": {"cell_A": [[4.144, 0.0, 0.0], [0.0, 4.144, 0.0], [0.0, 0.0, 43.2]], "symbols": "O Ba Sn O O Ba O O Ba Sn O O Ba O O Ba Sn O O Ba O Ti Al Ti Al Ti Al Ti Al Ti Al Ti Al", "substrate_atoms": 21, "positions_from_the_learned_potential_A": [[4.14, 0.0, 6.58], [2.07, 2.07, 6.68], [4.14, 0.0, 8.62], [2.07, 0.0, 8.62], [4.14, 2.07, 8.62], [2.07, 2.07, 10.56], [4.14, 0.0, 10.69], [2.07, 2.07, 13.18], [0.0, 0.0, 13.31], [2.07, 2.07, 15.25], [0.0, 2.07, 15.25], [2.07, 0.0, 15.25], [4.14, 4.14, 17.2], [2.07, 2.07, 17.33], [4.14, 4.14, 19.82], [2.08, 2.07, 19.92], [0.0, 4.14, 21.86], [2.08, 4.14, 22.11], [0.0, 2.07, 22.11], [2.07, 2.07, 24.01], [4.13, 0.0, 24.9], [4.13, 2.07, 36.6], [2.06, 0.0, 36.62], [4.14, 0.0, 34.69], [2.07, 2.08, 34.74], [4.14, 2.07, 32.8], [2.07, 0.0, 32.8], [4.14, 0.0, 30.92], [2.07, 2.08, 30.87], [4.14, 2.08, 28.98], [2.06, 0.0, 28.94], [4.13, 0.0, 26.69], [2.06, 2.08, 27.26]], "relaxed_positions_A": [[4.14, 0.0, 6.58], [2.07, 2.07, 6.68], [4.14, 0.0, 8.62], [2.07, 0.0, 8.62], [4.14, 2.07, 8.62], [2.07, 2.07, 10.56], [4.14, 0.0, 10.69], [2.07, 2.07, 13.18], [0.0, 0.0, 13.31], [2.07, 2.07, 15.25], [0.0, 2.07, 15.25], [2.07, 0.0, 15.25], [4.14, 4.14, 17.2], [2.07, 2.07, 17.33], [4.14, 4.14, 19.81], [2.07, 2.07, 19.97], [0.0, 4.14, 21.88], [2.07, 4.14, 22.03], [0.0, 2.07, 22.02], [2.07, 2.07, 23.97], [4.14, 0.0, 24.66], [4.13, 2.07, 36.45], [2.06, 0.0, 36.47], [4.13, 0.0, 34.54], [2.06, 2.07, 34.6], [4.14, 2.07, 32.65], [2.06, 0.0, 32.65], [4.14, 0.0, 30.75], [2.06, 2.07, 30.71], [4.14, 2.07, 28.83], [2.06, 0.0, 28.77], [4.14, 0.0, 26.51], [2.06, 2.07, 27.09]], "largest_force_eV_per_A": 0.034}, "notes_on_the_results": {"warnings": ["The Fermi level has reached r²SCAN's own conduction band, whose carriers hold it back, so the barriers are less sure. The edges are read just behind the relaxed atoms.", "The crystals have begun to react or mix, and the values include that. These atoms have lost at least half of their shortest bonds to their own crystal, and are bonded to the other: 1 O of Ba₂SnO₄ (from Sn to Ti)."]}, "run_times": ["structure search with the learned potential PET-MAD and D3 (33 atoms): 79 s on 16 vCPUs (Intel Xeon).", "r²SCAN+rVV10 potentials and edges of a bulk crystal in our DFT code (7 atoms): 5 s on 16 vCPUs (AMD EPYC).", "HSE06 band edges of a bulk crystal in our DFT code (7 atoms): 8 s on 16 vCPUs (Intel Xeon).", "r²SCAN+rVV10 relaxation of a slab in our DFT code (33 atoms): 619 s on 16 vCPUs (Intel Xeon).", "r²SCAN+rVV10 single point of a slab in our DFT code (33 atoms): 319 s on 16 vCPUs (Intel Xeon).", "r²SCAN+rVV10 relaxation of a slab in our DFT code, 2 runs (12 to 21 atoms): 30 to 41 s each on 16 vCPUs (Intel Xeon).", "r²SCAN+rVV10 single point of a slab in our DFT code, 2 runs (12 to 21 atoms): 14 to 15 s each on 16 vCPUs (AMD EPYC, Intel Xeon)."]}